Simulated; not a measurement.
{"formula": "Ca6PdO8", "space_group": "Fm-3m", "property": "elastic stiffness", "method": {"name": "r²SCAN, from the stresses under strains of about 1% with the atoms relaxed, at 0 K", "program": "dft", "known_error": "In our tests of r²SCAN on semiconductors and insulators without moments, the bulk modulus was typically 6% from the measured one (167 crystals), and the shear modulus 4%, mostly too high (57)."}, "notes": ["The constants are the independent ones, in Voigt's notation.", "The first three moduli are a polycrystal's, as Hill's means of Reuss's and Voigt's bounds, and they give the sound speeds and the Debye temperature. The hydrostatic bulk modulus is a single crystal's, in the limit of zero pressure. The minimum conductivity is Cahill's estimate of what vibrations alone would carry in the same solid fully disordered, at high temperature, and isn't the crystal's.", "An elastically stable crystal can still have unstable vibrations.", "The remaining notes are on the crystal's structure and ground state.", "In our tests on compounds of Rh, Ir, Pd, Pt or Au with oxygen or a halogen, the gap in r²SCAN was typically 30 to 50% narrower than HSE06's, which may itself be too wide."], "values": {"bulk_modulus_GPa": 113, "shear_modulus_GPa": 69.6, "young_modulus_GPa": 173, "poisson_ratio": 0.25, "elastically_stable": true, "elastic_constants_GPa": {"C11": 226, "C12": 57.3, "C44": 61.3}, "density_g_per_cm3": 3.76, "hydrostatic_bulk_modulus_GPa": 113, "bulk_modulus_bounds_GPa": [113, 113], "shear_modulus_bounds_GPa": [68.8, 70.5], "universal_anisotropy_index": 0.12, "bulk_over_shear_modulus": 1.63, "young_moduli_along_x_y_z_GPa": [202, 202, 202], "linear_compressibilities_along_x_y_z_per_TPa": [2.94, 2.94, 2.94], "longitudinal_sound_speed_km_per_s": 7.41, "transverse_sound_speed_km_per_s": 4.31, "mean_sound_speed_km_per_s": 4.78, "debye_temperature_K": 590, "minimum_lattice_thermal_conductivity_W_per_m_K": 1.5}, "structure": {"cell": {"a": 9.435}, "sites": [["Ca", "24d", 0, 0.25, 0.25], ["Pd", "4a", 0, 0, 0], ["O", "8c", 0.25, 0.25, 0.25], ["O", "24e", 0.2195, 0, 0]], "relaxed_in": "r²SCAN", "starting_structure": "a guess, made by putting other elements into another crystal's structure, and relaxing or resizing it with learned potentials"}, "ground_state": {"method": "r²SCAN", "program": "dft", "energy_above_hull_meV_per_atom": 0, "magnetic_order": "none"}, "run_times": {"this_property": ["r²SCAN relaxation in a fixed cell for the elastic constants, 2 runs (15 atoms, 5×5×5 k-mesh, 3 steps): 14 to 15 s each on 16 vCPUs (AMD EPYC).", "r²SCAN relaxation in a fixed cell for the elastic constants (15 atoms, 5×5×5 k-mesh, 1 step): 10 s on 4 vCPUs (AMD EPYC).", "Together these used 8.4 vCPU-minutes."]}}